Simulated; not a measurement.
{"material": "amorphous Ge₃₁As₈Se₆₁", "family": "chalcogenide glasses", "design": {"Ge": 31, "As": 8, "Sb": 0, "Si": 0, "Ga": 0, "chalcogens": {"Se": 100}}, "nominal_atomic_percent": {"Ge": 31, "As": 8, "Se": 61.0}, "method": "One small cell of this glass, which a learned potential quenched from the melt. r²SCAN-D3 in the DFT code relaxed the atoms without spin, in a cell whose volume the potential had set, and HSE06 was run on the result. A gap lies between a cell's highest filled and lowest empty levels at Γ. The gap without tail states leaves about four orbitals per hundred atoms out of each band. The formation energy is from the elements' crystals, with no correction. The quench is many orders of magnitude faster than any real melt's, and the glass has no hydrogen or pores, so a deposited film may be denser or lighter. This composition may crystallise or unmix when it is really melted. In tests r²SCAN-D3 lowered the potential's resting cells by 20 to 75 meV/atom, so the potential's structures are approximate.", "check_against_measurements": "None of these values has been checked against measurements.", "atoms_in_the_cell": {"As": 8, "Ge": 25, "Se": 50}, "shows_crystalline_order": false, "formation_energy_ev_per_atom": -0.15, "r2scan_gap_ev": 1.023, "r2scan_gap_without_tail_states_ev": 1.56, "hse06_gap_ev": 1.468, "hse06_gap_without_tail_states_ev": 2.062, "relaxation": {"converged": true, "steps": 29, "energy_change_ev": -1.634, "largest_force_left_ev_per_angstrom": 0.035}, "structure_from_the_learned_potential": {"cubic_cell_side_angstrom": 13.637, "positions_angstrom": {"As": [[3.081, 6.662, 2.137], [0.832, 2.901, 6.107], [1.491, 12.569, 6.66], [11.45, 10.722, 6.994], [1.515, 13.057, 10.119], [1.377, 7.052, 0.353], [9.489, 5.382, 11.702], [1.509, 9.546, 0.785]], "Ge": [[0.181, 10.791, 7.736], [0.367, 4.346, 2.787], [6.686, 2.028, 3.849], [9.56, 1.902, 6.118], [2.208, 4.852, 11.093], [9.112, 9.801, 4.029], [7.796, 3.916, 0.935], [4.339, 1.811, 5.836], [5.369, 9.858, 1.562], [8.26, 3.353, 8.525], [4.317, 3.48, 9.188], [10.786, 8.092, 9.629], [13.328, 3.469, 13.538], [0.917, 9.586, 4.589], [6.691, 10.858, 6.873], [8.25, 1.81, 12.047], [5.831, 0.028, 0.772], [3.256, 12.451, 13.12], [9.08, 12.029, 13.199], [13.522, 0.797, 7.099], [7.657, 7.41, 1.87], [11.503, 8.405, 6.155], [6.039, 9.732, 9.831], [4.302, 8.631, 7.009], [10.352, 9.172, 13.17]], "Se": [[5.868, 7.722, 0.384], [11.943, 8.129, 11.729], [2.95, 6.846, 12.189], [13.383, 0.953, 9.469], [5.27, 13.3, 12.125], [3.69, 9.472, 9.231], [12.596, 8.394, 3.997], [8.286, 9.961, 12.3], [9.799, 3.235, 10.455], [1.214, 13.504, 12.486], [0.709, 11.954, 4.467], [9.471, 13.424, 11.353], [12.209, 1.427, 13.399], [11.375, 0.3, 6.15], [10.273, 10.362, 9.048], [1.74, 5.887, 3.963], [12.26, 5.07, 1.348], [9.703, 4.166, 6.802], [3.743, 3.082, 11.484], [2.594, 5.065, 8.737], [3.174, 10.081, 12.771], [9.04, 1.836, 3.8], [11.197, 11.245, 0.354], [5.712, 3.663, 5.279], [6.36, 4.724, 8.923], [13.522, 4.444, 11.366], [9.646, 2.522, 0.38], [6.746, 8.886, 3.565], [8.793, 6.789, 9.876], [12.752, 3.197, 4.46], [12.152, 7.018, 7.99], [2.911, 9.107, 2.842], [4.027, 1.346, 8.133], [9.331, 7.821, 5.529], [7.818, 12.611, 1.545], [7.917, 1.162, 7.693], [1.334, 8.835, 6.813], [5.622, 0.111, 4.752], [3.775, 12.888, 1.759], [6.93, 8.595, 7.683], [5.841, 2.432, 1.521], [7.856, 5.26, 2.877], [6.494, 12.006, 8.916], [4.601, 10.805, 5.802], [0.362, 10.911, 10.078], [2.322, 1.796, 4.577], [1.697, 3.194, 1.174], [8.504, 11.678, 5.617], [7.255, 5.074, 12.565], [9.977, 7.699, 1.374]]}}, "structure_relaxed_by_dft": {"cubic_cell_side_angstrom": 13.637, "positions_angstrom": {"As": [[3.448, 7.115, 2.415], [0.853, 2.973, 5.993], [1.296, 12.685, 6.429], [11.376, 10.549, 7.043], [1.313, 13.282, 9.974], [1.96, 6.943, 0.388], [9.377, 5.149, 11.692], [1.424, 9.465, 0.623]], "Ge": [[0.096, 10.943, 7.681], [0.568, 4.657, 2.772], [6.63, 1.987, 3.677], [9.539, 1.787, 6.011], [2.706, 5.149, 11.143], [9.186, 9.115, 4.215], [7.485, 4.003, 0.625], [4.286, 1.83, 5.663], [6.112, 10.636, 3.865], [8.33, 3.177, 8.454], [4.409, 3.531, 9.078], [10.969, 7.925, 9.824], [13.479, 3.963, 13.419], [0.791, 9.588, 4.532], [6.675, 10.598, 7.198], [8.425, 1.64, 12.169], [5.756, 13.534, 0.577], [3.08, 12.506, 12.963], [9.22, 11.864, 13.138], [13.361, 0.921, 6.944], [7.044, 7.631, 1.736], [11.683, 8.215, 6.417], [5.867, 9.22, 10.011], [4.202, 8.311, 7.078], [10.122, 8.916, 13.321]], "Se": [[5.578, 8.918, 0.608], [11.888, 7.862, 12.062], [3.829, 6.74, 12.553], [13.16, 1.168, 9.326], [5.173, 13.223, 11.959], [3.546, 9.279, 9.198], [12.578, 8.166, 4.154], [8.439, 9.916, 12.012], [9.753, 3.001, 10.414], [1.126, 0.105, 12.35], [0.305, 11.925, 4.352], [10.058, 13.488, 11.72], [12.204, 2.155, 12.89], [11.363, 0.284, 5.778], [10.317, 10.123, 9.123], [2.089, 5.923, 4.059], [12.525, 5.562, 1.371], [9.89, 3.971, 6.842], [3.862, 3.044, 11.325], [3.063, 5.46, 8.776], [2.955, 10.118, 12.625], [8.974, 1.795, 3.672], [10.938, 10.855, 0.804], [5.672, 3.661, 5.05], [6.46, 4.636, 8.579], [0.365, 5.036, 11.324], [9.623, 2.992, 0.364], [6.819, 8.183, 4.108], [8.924, 6.683, 9.855], [12.86, 3.422, 4.3], [12.58, 7.018, 8.33], [2.694, 9.469, 2.888], [3.887, 1.483, 7.974], [9.591, 7.362, 5.877], [7.788, 12.595, 1.319], [7.929, 1.008, 7.592], [1.382, 9.05, 6.737], [5.542, 0.098, 4.6], [3.707, 12.861, 1.604], [6.782, 8.294, 7.737], [5.71, 2.263, 1.371], [6.516, 5.349, 2.311], [6.624, 11.625, 9.248], [4.615, 10.709, 5.949], [0.217, 11.132, 10.022], [2.25, 1.726, 4.48], [1.791, 3.473, 1.107], [8.171, 11.243, 5.446], [7.024, 4.992, 12.142], [9.358, 7.234, 1.19]]}}, "run_times": ["a learned potential's quench at 0.5 K/ps in LAMMPS, 4 melts to a run, 4 runs (400 atoms): 6,482 to 6,546 s each on 4 vCPUs (AMD EPYC).", "a learned potential's quench of 6 small cells in LAMMPS (80 atoms): 233 s on 4 vCPUs (AMD EPYC).", "r²SCAN-D3 relaxation, 6 runs (77 to 83 atoms): 171 to 330 s each on 16 vCPUs (AMD EPYC).", "r²SCAN-D3 single point, 6 runs (77 to 83 atoms): 14 to 18 s each on 16 vCPUs (AMD EPYC, Intel Xeon).", "HSE06 single point, 6 runs (77 to 83 atoms): 31 to 49 s each on 16 vCPUs (AMD EPYC, Intel Xeon)."]}